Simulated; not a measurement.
{"material": "I4/mmm VNi₃(112) on Pna2₁ MgGeN₂(100)", "family": "metals on semiconductors and insulators", "design": {"substrate": "MgGeN2", "film": "VNi3", "fit": 1}, "method": "One abrupt interface between two stoichiometric slabs in vacuum, at 0 K, with the film strained to the substrate. Indices are on the axes of each space group's standard setting. Each crystal was relaxed beforehand in r²SCAN+rVV10 in VASP. The learned potential PET-MAD ranked its faces and endings, and with D3 chose the arrangement, and but for magnetic metals and some other magnets set the film's thinning and inner displacements and each slab's far face, which DFT holds as they are. r²SCAN+rVV10 in our DFT code (PAW, 480 eV, dipole correction) relaxed up to 6 Å on each side of the interface, and the same atoms of each slab alone, for up to three pairs of endings. The values are those of the pair with the highest work of separation less the cost of its two cuts, which is the potential's less what the bare slabs gain in DFT. Band edges are those of the unstrained bulk crystals in HSE06, plus any spin–orbit shift from r²SCAN in VASP, lined up by the atoms' potentials in each slab's middle, and followed to the interface along any field there.", "check_against_measurements": {"summary": "The barriers were compared with published measurements on 249 pairs, whatever face was measured and with a pair's two barriers related by its measured gap, and were 0.45 eV off for electrons and 0.53 for holes (root mean square), with the largest misses on wide gaps. Their differences between two substrates under one metal beat predicting none, though for electrons only narrowly without the gaps of over 5 eV, but those between two metals on one substrate didn't: they were 0.44 eV off against 0.38, though 70% of those measured at 0.2 eV or more had the right sign. The works were compared with those of 62 pairs, mostly from liquid drops on ceramics or glass and then raised by 28% (the median by which the solid metals' calculated surface energies exceed their liquids' measured surface tensions), and were 0.76 J/m² too high on average, most of all on nitrides, SiC and diamond, and their differences were worse than predicting none (1.04 against 0.54 J/m²). The dipole is unchecked. Where two metals' barriers were calculated to differ by 0.65 eV or more, the measured difference was typically a third of that, so a ranking of metals is the calculation's, and may not hold in real contacts. The 25 electron barriers that were calculated at 0.6 eV or less, with 1.5 eV or more for holes, were 0.5 eV too low on average. About a fifth of the library was added after this comparison: most of its magnets, ordered alloys and semimetals, every crystal of over 24 atoms, and those with Pr, Nd or a noble gas. Eleven electron barriers with those metals, seven of them Cr's, were then 0.77 eV off, or 0.43 without Cr on BN, which was 2.2 eV too low. Three more were stopped unfinished.", "properties": {"electron barrier": {"bar": "missed, with an error in a change of substrate of 0.63 eV, against a bar of 0.40 and 1.31 for predicting no change", "least_change_taken_as_resolved": "0.65 eV"}, "hole barrier": {"bar": "missed, with an error in a change of substrate of 0.80 eV, against a bar of 0.40 and 1.71 for predicting no change", "least_change_taken_as_resolved": "0.8 eV"}}, "failed": {"a barrier's change between two metals on one substrate": "an error of 0.44 eV, against a bar of 0.40 and 0.38 for predicting no change", "work of separation": "an error in a change of 1.04 J/m², against a bar of 0.45 and 0.54 for predicting no change"}}, "known_limit": "Against measurements of liquid metals on crystals with a gap, this method's works of separation did worse than predicting no change. They are those of ideal, clean faces, and can be many times the measured ones, above all on diamond, SiC and nitrides.", "warnings": ["Nothing tests how far the two crystals would react in time, or whether this interface could be grown. Other faces, endings or oxygen contents can give very different values."], "substrate": {"formula": "MgGeN2", "space_group": "Pna2_1", "lattice_lengths_A": [5.491, 6.593, 5.162], "face": "(100)", "cells_in_the_ending": 1, "outer_planes_before_relaxing": "MgGeN₂, MgGeN₂ at 1.0 Å, MgGeN₂ at 2.9 Å", "on_the_relaxed_bare_face": "each element's outermost atom lies at a depth of 0.0 Å for N, 0.1 Å for Mg and 0.5 Å for Ge", "hse06_gap_eV": 4.17, "r2scan_rvv10_gap_without_spin_orbit_coupling_eV": 3.33, "spin_orbit_coupling_included": true, "bare_ionisation_energy_eV": 6.41, "bare_electron_affinity_eV": 2.24}, "film": {"formula": "VNi3", "space_group": "I4/mmm", "lattice_lengths_A": [3.484, 3.484, 7.109], "face": "(112)", "cells_in_the_ending": 1, "outer_planes_before_relaxing": "VNi₃, VNi₃ at 2.0 Å", "on_the_relaxed_bare_face": "each element's outermost atom lies at a depth of 0.0 Å for Ni and 0.1 Å for V", "note": "The lattice lengths are the unstrained crystal's, and the bare levels the strained film's.", "bare_work_function_eV": 5.04}, "fit": "3 cells of VNi₃(112) on 2 of MgGeN₂(100), with [1-10] along [001], in 68.1 Å² and 184 atoms; the film is strained by +4.8% and +1.6% in the plane and −1.8% along its normal", "values": {"electron_barrier_eV": 1.38, "hole_barrier_eV": 2.79, "work_of_separation_J_per_m2": 3.13, "shortest_distance_across_A": 1.86, "interface_dipole_eV": 1.42}, "standard_errors": {}, "definitions": {"electron_barrier_eV": "The substrate's conduction edge less the Fermi level.", "hole_barrier_eV": "The Fermi level less the substrate's valence edge.", "work_of_separation_J_per_m2": "The energy to part the interface into two relaxed slabs, with the film still strained.", "shortest_distance_across_A": "The shortest distance between an atom of the substrate and one of the film.", "interface_dipole_eV": "How far joining raises the film's levels against the substrate's, from where a common vacuum level puts them."}, "search": ["the learned potential PET-MAD, with D3's dispersion, relaxed 32 placings, and has a work of separation of 3.19 J/m² for this one", "MgGeN₂ ends, before relaxing and in one cell of its face, in MgGeN₂, MgGeN₂ at 1.0 Å, MgGeN₂ at 2.9 Å", "VNi₃ ends, before relaxing and in one cell of its face, in VNi₃, VNi₃ at 2.0 Å"], "other_endings": [], "bonding": "shortest distance across 1.86 Å (V–N, the film's atom first); contacts within 1.17 times their covalent radii and 0.7 Å of both atoms' shortest: V–N 5.9 per nm² at 1.86–2.18 Å, Ni–N 1.5 per nm² at 2.07 Å, Ni–Ge 7.3 per nm² at 2.23–2.83 Å, Ni–Mg 7.3 per nm² at 2.43–2.98 Å", "structure": {"cell_A": [[5.162, 0.0, 0.0], [0.0, 13.186, 0.0], [0.0, 0.0, 43.2]], "symbols": "N Mg Ge N N Ge Mg N N Mg Ge N N Ge Mg N N Mg Ge N N Ge Mg N N Mg Ge N N Ge Mg N N Mg Ge N N Ge Mg N N Mg Ge N N Ge Mg N N Mg Ge N N Ge Mg N N Mg Ge N N Ge Mg N N Mg Ge N N Ge Mg N N Mg Ge N N Ge Mg N N Mg Ge N N Ge Mg N N Mg Ge N N Ge Mg N N Mg Ge N N Ge Mg N N Mg Ge N N Ge Mg N V Ni Ni Ni V Ni Ni Ni V Ni Ni Ni V Ni Ni Ni V Ni Ni Ni V Ni Ni Ni V Ni Ni Ni V Ni Ni Ni V Ni Ni Ni V Ni Ni Ni V Ni Ni Ni V Ni Ni Ni V Ni Ni Ni V Ni Ni Ni V Ni Ni Ni V Ni Ni Ni V Ni Ni Ni V Ni Ni Ni", "substrate_atoms": 112, "positions_from_the_learned_potential_A": [[0.49, 5.69, 6.92], [2.48, 5.78, 7.01], [2.42, 2.52, 7.44], [0.69, 2.59, 7.21], [3.29, 4.04, 7.77], [0.02, 4.23, 7.8], [5.16, 0.78, 7.86], [3.08, 0.94, 8.0], [0.47, 4.23, 9.67], [2.58, 4.14, 9.8], [2.53, 0.81, 9.84], [0.69, 0.7, 9.88], [3.28, 5.89, 10.55], [5.14, 5.75, 10.61], [5.16, 2.48, 10.66], [3.06, 2.35, 10.75], [0.49, 5.65, 12.41], [2.58, 5.78, 12.49], [2.54, 2.47, 12.55], [0.68, 2.59, 12.63], [3.26, 4.0, 13.29], [5.12, 4.13, 13.36], [5.16, 0.81, 13.42], [3.07, 0.95, 13.51], [0.49, 4.24, 15.15], [2.58, 4.11, 15.23], [2.54, 0.83, 15.3], [0.68, 0.71, 15.37], [3.26, 5.89, 16.03], [5.12, 5.76, 16.11], [5.16, 2.48, 16.17], [3.07, 2.35, 16.25], [0.49, 5.65, 17.9], [2.58, 5.78, 17.98], [2.54, 2.47, 18.04], [0.68, 2.59, 18.12], [3.26, 4.0, 18.78], [5.12, 4.13, 18.85], [5.16, 0.81, 18.91], [3.07, 0.95, 19.0], [0.49, 4.26, 20.63], [2.59, 4.13, 20.73], [2.55, 0.82, 20.8], [0.7, 0.7, 20.86], [3.27, 5.91, 21.57], [5.12, 5.77, 21.57], [0.02, 2.49, 21.61], [3.1, 2.36, 21.76], [0.52, 5.65, 23.33], [2.6, 5.83, 23.56], [2.57, 2.47, 23.54], [0.73, 2.6, 23.53], [3.31, 4.02, 24.34], [0.09, 4.14, 24.38], [0.07, 0.8, 24.31], [3.1, 0.94, 24.52], [0.49, 12.28, 6.92], [2.48, 12.37, 7.01], [2.42, 9.12, 7.44], [0.69, 9.18, 7.21], [3.29, 10.63, 7.77], [0.02, 10.82, 7.8], [5.16, 7.37, 7.86], [3.08, 7.53, 8.0], [0.47, 10.82, 9.67], [2.58, 10.74, 9.8], [2.53, 7.4, 9.84], [0.69, 7.29, 9.88], [3.28, 12.49, 10.55], [5.14, 12.34, 10.61], [5.16, 9.07, 10.66], [3.06, 8.94, 10.75], [0.49, 12.24, 12.41], [2.58, 12.37, 12.49], [2.54, 9.06, 12.55], [0.68, 9.18, 12.63], [3.26, 10.6, 13.29], [5.12, 10.72, 13.36], [5.16, 7.41, 13.42], [3.07, 7.54, 13.51], [0.49, 10.84, 15.15], [2.58, 10.7, 15.23], [2.54, 7.42, 15.3], [0.68, 7.3, 15.37], [3.26, 12.48, 16.03], [5.12, 12.36, 16.11], [5.16, 9.08, 16.17], [3.07, 8.94, 16.25], [0.49, 12.24, 17.9], [2.58, 12.37, 17.98], [2.54, 9.06, 18.04], [0.68, 9.18, 18.12], [3.26, 10.6, 18.78], [5.12, 10.72, 18.85], [5.16, 7.41, 18.91], [3.07, 7.54, 19.0], [0.48, 10.84, 20.62], [2.57, 10.72, 20.71], [2.54, 7.42, 20.78], [0.68, 7.31, 20.85], [3.27, 12.47, 21.58], [5.13, 12.35, 21.58], [5.14, 9.09, 21.6], [3.07, 8.96, 21.75], [0.51, 12.2, 23.34], [2.61, 12.28, 23.58], [2.49, 9.04, 23.5], [0.65, 9.19, 23.53], [3.24, 10.45, 24.53], [0.09, 10.73, 24.44], [0.06, 7.4, 24.33], [3.04, 7.63, 24.69], [0.62, 1.83, 36.18], [3.2, 1.81, 36.28], [4.47, 3.99, 36.27], [1.93, 3.99, 36.27], [3.2, 3.24, 34.38], [0.62, 3.27, 34.33], [1.89, 1.06, 34.3], [4.51, 1.06, 34.3], [0.62, 0.32, 32.31], [3.2, 0.31, 32.34], [4.49, 2.51, 32.35], [1.92, 2.51, 32.35], [3.21, 1.74, 30.4], [0.62, 1.74, 30.38], [1.92, 3.95, 30.36], [4.48, 3.94, 30.38], [0.61, 3.19, 28.43], [3.19, 3.2, 28.37], [4.45, 0.97, 28.43], [1.96, 0.99, 28.45], [3.11, 0.37, 26.29], [0.66, 0.2, 26.63], [1.82, 2.45, 26.54], [4.54, 2.44, 26.55], [0.62, 6.23, 36.18], [3.2, 6.21, 36.28], [4.47, 8.38, 36.27], [1.93, 8.38, 36.27], [3.2, 7.64, 34.38], [0.62, 7.66, 34.33], [1.89, 5.46, 34.3], [4.51, 5.46, 34.3], [0.62, 4.71, 32.31], [3.2, 4.71, 32.34], [4.49, 6.91, 32.35], [1.92, 6.91, 32.35], [3.19, 6.15, 30.37], [0.62, 6.13, 30.36], [1.91, 8.34, 30.35], [4.5, 8.32, 30.35], [0.65, 7.56, 28.34], [3.17, 7.59, 28.37], [4.45, 5.35, 28.42], [1.93, 5.4, 28.35], [3.17, 4.52, 26.28], [0.63, 4.68, 26.48], [2.02, 6.82, 26.28], [4.49, 6.8, 26.56], [0.62, 10.62, 36.18], [3.2, 10.6, 36.28], [4.47, 12.78, 36.27], [1.93, 12.78, 36.27], [3.2, 12.03, 34.38], [0.62, 12.06, 34.33], [1.89, 9.85, 34.3], [4.51, 9.85, 34.3], [0.62, 9.11, 32.31], [3.2, 9.1, 32.34], [4.49, 11.3, 32.35], [1.92, 11.3, 32.35], [3.2, 10.53, 30.34], [0.63, 10.51, 30.35], [1.92, 12.72, 30.37], [4.5, 12.71, 30.36], [0.68, 11.9, 28.39], [3.18, 11.97, 28.35], [4.46, 9.75, 28.38], [1.96, 9.76, 28.32], [3.27, 9.01, 26.18], [0.6, 9.0, 26.45], [1.95, 11.2, 26.26], [4.51, 11.3, 26.52]], "relaxed_positions_A": [[0.49, 5.69, 6.92], [2.48, 5.78, 7.01], [2.42, 2.52, 7.44], [0.69, 2.59, 7.21], [3.29, 4.04, 7.77], [0.02, 4.23, 7.8], [5.16, 0.78, 7.86], [3.08, 0.94, 8.0], [0.47, 4.23, 9.67], [2.58, 4.14, 9.8], [2.53, 0.81, 9.84], [0.69, 0.7, 9.88], [3.28, 5.89, 10.55], [5.14, 5.75, 10.61], [5.16, 2.48, 10.66], [3.06, 2.35, 10.75], [0.49, 5.65, 12.41], [2.58, 5.78, 12.49], [2.54, 2.47, 12.55], [0.68, 2.59, 12.63], [3.26, 4.0, 13.29], [5.12, 4.13, 13.36], [5.16, 0.81, 13.42], [3.07, 0.95, 13.51], [0.49, 4.24, 15.15], [2.58, 4.11, 15.23], [2.54, 0.83, 15.3], [0.68, 0.71, 15.37], [3.26, 5.89, 16.03], [5.12, 5.76, 16.11], [5.16, 2.48, 16.17], [3.07, 2.35, 16.25], [0.49, 5.65, 17.9], [2.58, 5.78, 17.98], [2.54, 2.47, 18.04], [0.68, 2.59, 18.12], [3.26, 4.0, 18.78], [5.12, 4.13, 18.85], [5.16, 0.81, 18.91], [3.07, 0.95, 19.0], [0.49, 4.26, 20.62], [2.58, 4.13, 20.74], [2.55, 0.83, 20.81], [0.69, 0.7, 20.86], [3.26, 5.91, 21.57], [5.13, 5.77, 21.58], [0.01, 2.5, 21.62], [3.1, 2.36, 21.76], [0.52, 5.65, 23.33], [2.59, 5.83, 23.57], [2.57, 2.48, 23.56], [0.73, 2.6, 23.53], [3.32, 4.02, 24.35], [0.09, 4.14, 24.4], [0.08, 0.81, 24.32], [3.11, 0.95, 24.55], [0.49, 12.28, 6.92], [2.48, 12.37, 7.01], [2.42, 9.12, 7.44], [0.69, 9.18, 7.21], [3.29, 10.63, 7.77], [0.02, 10.82, 7.8], [5.16, 7.37, 7.86], [3.08, 7.53, 8.0], [0.47, 10.82, 9.67], [2.58, 10.74, 9.8], [2.53, 7.4, 9.84], [0.69, 7.29, 9.88], [3.28, 12.49, 10.55], [5.14, 12.34, 10.61], [5.16, 9.07, 10.66], [3.06, 8.94, 10.75], [0.49, 12.24, 12.41], [2.58, 12.37, 12.49], [2.54, 9.06, 12.55], [0.68, 9.18, 12.63], [3.26, 10.6, 13.29], [5.12, 10.72, 13.36], [5.16, 7.41, 13.42], [3.07, 7.54, 13.51], [0.49, 10.84, 15.15], [2.58, 10.7, 15.23], [2.54, 7.42, 15.3], [0.68, 7.3, 15.37], [3.26, 12.48, 16.03], [5.12, 12.36, 16.11], [5.16, 9.08, 16.17], [3.07, 8.94, 16.25], [0.49, 12.24, 17.9], [2.58, 12.37, 17.98], [2.54, 9.06, 18.04], [0.68, 9.18, 18.12], [3.26, 10.6, 18.78], [5.12, 10.72, 18.85], [5.16, 7.41, 18.91], [3.07, 7.54, 19.0], [0.49, 10.84, 20.62], [2.57, 10.72, 20.72], [2.53, 7.42, 20.79], [0.68, 7.31, 20.85], [3.26, 12.48, 21.58], [5.13, 12.35, 21.59], [5.14, 9.09, 21.62], [3.06, 8.96, 21.74], [0.51, 12.2, 23.35], [2.6, 12.29, 23.59], [2.48, 9.04, 23.51], [0.65, 9.2, 23.54], [3.24, 10.45, 24.53], [0.07, 10.73, 24.47], [0.05, 7.4, 24.35], [3.03, 7.64, 24.66], [0.64, 1.8, 36.21], [3.22, 1.78, 36.31], [4.49, 3.96, 36.3], [1.95, 3.96, 36.3], [3.22, 3.21, 34.41], [0.64, 3.24, 34.36], [1.91, 1.03, 34.33], [4.52, 1.04, 34.33], [0.64, 0.29, 32.34], [3.22, 0.28, 32.36], [4.5, 2.48, 32.37], [1.93, 2.48, 32.37], [3.23, 1.72, 30.42], [0.64, 1.72, 30.4], [1.92, 3.93, 30.38], [4.5, 3.92, 30.4], [0.62, 3.22, 28.44], [3.2, 3.21, 28.4], [4.47, 0.98, 28.44], [1.97, 1.0, 28.46], [3.14, 0.35, 26.31], [0.68, 0.21, 26.63], [1.84, 2.45, 26.55], [4.55, 2.44, 26.55], [0.64, 6.2, 36.21], [3.22, 6.18, 36.31], [4.49, 8.36, 36.3], [1.95, 8.35, 36.3], [3.22, 7.61, 34.41], [0.64, 7.64, 34.36], [1.91, 5.43, 34.33], [4.52, 5.43, 34.33], [0.64, 4.68, 32.34], [3.22, 4.68, 32.36], [4.5, 6.88, 32.37], [1.93, 6.88, 32.37], [3.21, 6.14, 30.4], [0.64, 6.12, 30.38], [1.92, 8.33, 30.38], [4.51, 8.31, 30.38], [0.66, 7.58, 28.37], [3.18, 7.59, 28.4], [4.47, 5.34, 28.44], [1.94, 5.41, 28.36], [3.19, 4.53, 26.31], [0.66, 4.69, 26.48], [2.05, 6.85, 26.32], [4.51, 6.81, 26.6], [0.64, 10.59, 36.21], [3.22, 10.58, 36.31], [4.49, 12.75, 36.3], [1.95, 12.75, 36.3], [3.22, 12.0, 34.41], [0.64, 12.03, 34.36], [1.91, 9.82, 34.33], [4.52, 9.83, 34.33], [0.64, 9.08, 32.34], [3.22, 9.07, 32.36], [4.5, 11.27, 32.37], [1.93, 11.27, 32.37], [3.22, 10.51, 30.37], [0.64, 10.49, 30.37], [1.93, 12.71, 30.39], [4.52, 12.69, 30.38], [0.7, 11.92, 28.4], [3.19, 11.97, 28.38], [4.48, 9.76, 28.41], [1.97, 9.76, 28.34], [3.28, 9.01, 26.17], [0.6, 8.99, 26.47], [1.96, 11.21, 26.29], [4.54, 11.32, 26.54]], "largest_force_eV_per_A": 0.055}, "run_times": ["structure search with the learned potential PET-MAD and D3 (184 atoms): 367 s on 16 vCPUs (Intel Xeon).", "r²SCAN+rVV10 potentials and edges of a bulk crystal in our DFT code (16 atoms): 9 s on 16 vCPUs (AMD EPYC).", "HSE06 band edges of a bulk crystal in our DFT code (16 atoms): 14 s on 16 vCPUs (AMD EPYC).", "r²SCAN+rVV10 relaxation of a slab in our DFT code, 3 runs (72 to 184 atoms): 99 to 618 s each on 16 vCPUs (AMD EPYC, Intel Xeon).", "r²SCAN+rVV10 single point of a slab in our DFT code (184 atoms): 437 s on 60 vCPUs (AMD EPYC).", "r²SCAN+rVV10 single point of a slab in our DFT code, 2 runs (72 to 112 atoms): 136 to 160 s each on 16 vCPUs (AMD EPYC, Intel Xeon)."]}